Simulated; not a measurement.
{"subject": "The ideal tensile strength of the Σ7 (321)[-111] symmetric tilt boundary of Au (fcc), with Tl in place of Au", "series": ["Tensile strength of the Σ7 (321)[-111] symmetric tilt boundary of Au (fcc) with guests, at 3.1 atoms per nm²", "Tensile strength of grain boundaries of Au (fcc) with Tl"], "method": "Plane-wave PAW DFT in VASP 6.6.1 (our patched build, which its runs name), at 0 K, without vibrations or spin–orbit coupling. A periodic bicrystal is stretched along its boundaries' normal, with its width held at the bulk's and no shear strain, and its atoms are relaxed at each step. The strength is the highest normal stress on that path. r²SCAN, PBEsol and RPBE each have a path of their own, on their own lattice and with their own random shaking. The cell is too small for a crack or a dislocation to start locally, so this is an ideal strength, far above a real one. The cell has 44 sites, is 5.1 Å across at its narrowest, and has two equivalent boundaries about 12 Å apart. Their starting form was proposed by a search on potentials, relaxed by DFT in our DFT code, and scaled to VASP's lattice. Strains count from that clean cell's height. Each boundary has one Tl atom for every 0.32 nm², started at the site that was lowest for it in a wider cell, though another may be lower at this coverage. Whether so much would gather there isn't tested. A large guest's path starts compressed, and that of a small one on a site may start stretched. The clean boundary is pulled in the same cell, which may be wider than its smallest repeat, and so weaker. The steps are of 3% strain, until the stress has fallen by a fifth, or for three steps after its highest. A bicrystal goes on past such a fall while it has slid more than it has opened, and for up to six steps after its highest while its stress is rising again. Two more, of 1.5% and 0.75%, then start from the highest point so far, and from any earlier peak that it fell a fifth from. Each step's start is shaken by 0.02 Å, and relaxed without symmetry, by an optimiser of ours, to 0.008 eV/Å, or until its stress is 30% under the highest. So a stress that is marked as not fully relaxed shows only where we stopped, and might have fallen to nothing. No test for saddles follows, and the highest point usually lies slightly past an instability. The datasets are Au and Tl_d, the cutoff is 450 eV, and the Gaussian smearing is 0.15 eV. The bicrystal's mesh is 5×6×1. Stresses are corrected for the basis's own (Pulay) stress, which was found from the bulk's energies, and is +0.0 GPa in r²SCAN. The k-points that are listed for the lattice's runs are counted before the crystal's symmetry reduced them. The paths have no spin.", "known_errors": "In our tests, other shaking and a finer k-mesh changed 15 strengths of six boundaries by a median 2%, but one by over 10% (Cu with Bi), and moved Cu's stresses before the peak by up to 9% of its strength, and Al's by about 5%. Merely rerunning an Ir boundary that rearranges changed its strength by up to 12%. Doubling the cell's narrow side lowered the strength of Mo's Σ5 (310) by 11%, and made the Σ3 (111) of Mo and W give way sooner too, but didn't change that of NiAl's Σ5 (310). A second code, our DFT code, with the unstretched cell's height and shear relaxed, gave seven r²SCAN strengths from 5% lower to 0.5% higher. ", "lab_check": "This sort passed its lab check, of the sign of a guest's effect in metals, but with no margin. By the median of two or three boundaries, r²SCAN had the right sign for 36 of 37 pairs of guest and metal that mechanical tests find embrittled, and for 4 of 6 that they find strengthened. Three of those six changes are within 2% of zero, and it wrongly has Th weaken Ir by about 30%. Two more pairs had too few values. Most of the measurements are loose, and the strengths' sizes are unchecked.", "doubts": ["Some of these results are doubtful; see the notes after them."], "the_clean_boundary": {"strain_percent_and_stress_GPa": {"r²SCAN": [[0.0, -0.2], [3.0, 4.1], [6.0, 7.2], [9.0, 9.2], [12.0, 9.9], [15.0, 10.3], [15.75, 10.3], [16.5, 7.1, "not fully relaxed"], [18.0, 7.7]], "PBEsol": [[0.0, 0.0], [3.0, 5.0], [6.0, 8.6], [9.0, 11.0], [12.0, 12.2], [15.0, 12.6], [16.5, 12.8], [17.25, 9.9, "not fully relaxed"], [18.0, 10.2, "not fully relaxed"], [21.0, 9.2], [24.0, 8.8, "not fully relaxed"]], "RPBE": [[0.0, -0.4], [3.0, 2.9], [6.0, 5.2], [9.0, 6.7], [12.0, 7.2], [13.5, 7.2], [14.25, 5.0, "not fully relaxed"], [15.0, 5.0, "not fully relaxed"]]}, "strength_GPa": {"r²SCAN": 10.3, "PBEsol": 12.8, "RPBE": 7.2}, "r²SCAN_at_the_highest_stress": {"mean_sideways_stress_GPa": 10.8, "shear_stress_on_the_plane_GPa": 0.0}, "r²SCAN_structures": {"most_stretched_bond": {"atoms": "Au–Au", "length_A": {"at_0_percent": 3.0, "at_the_highest_stress": 4.21}, "its_nearer_atom_from_a_boundary_A": 1.0}, "roomiest_hole": {"at_0_percent": {"radius_to_the_nearest_nucleus_A": 2.3, "that_atom's_first_distance_from_a_boundary_A": 3}, "at_the_highest_stress": {"radius_to_the_nearest_nucleus_A": 2.5, "that_atom's_first_distance_from_a_boundary_A": 1}, "at_18_percent": {"radius_to_the_nearest_nucleus_A": 2.9, "that_atom's_first_distance_from_a_boundary_A": 3}}, "largest_sideways_slip_between_neighbours_A": {"at_the_highest_stress": 0.5, "at_18_percent": 2.0}}}, "the_boundary_with_Tl": {"strain_percent_and_stress_GPa": {"r²SCAN": [[0.0, -2.4], [3.0, 2.2], [6.0, 4.4], [9.0, 4.7], [12.0, 6.4], [13.5, 6.8], [14.25, 5.7], [15.0, 4.4, "not fully relaxed"], [18.0, 5.4], [21.0, 4.4, "not fully relaxed"]], "PBEsol": [[0.0, -2.4], [3.0, 3.0], [6.0, 6.2], [9.0, 5.9], [12.0, 7.8], [12.75, 8.2], [13.5, 6.7], [15.0, 6.7], [18.0, 5.4, "not fully relaxed"], [21.0, 5.3, "not fully relaxed"]], "RPBE": [[0.0, -2.3], [3.0, 0.9], [6.0, 1.1], [9.0, 2.8], [12.0, 4.1], [12.75, 2.8, "not fully relaxed"], [13.5, 2.7, "not fully relaxed"], [15.0, 2.9, "not fully relaxed"]]}, "last_stress_before_it_first_gave_way_GPa": {"r²SCAN": 4.4, "PBEsol": 6.2, "RPBE": 0.9}, "strength_GPa": {"r²SCAN": 6.8, "PBEsol": 8.2, "RPBE": 4.1}, "r²SCAN_at_the_highest_stress": {"mean_sideways_stress_GPa": 6.9, "shear_stress_on_the_plane_GPa": 0.3}, "r²SCAN_structures": {"most_stretched_bond": {"atoms": "Au–Au", "length_A": {"at_0_percent": 2.88, "at_the_highest_stress": 4.92}, "its_nearer_atom_from_a_boundary_A": 0.6}, "roomiest_hole": {"at_0_percent": {"radius_to_the_nearest_nucleus_A": 2.3, "that_atom's_first_distance_from_a_boundary_A": 1}, "at_the_highest_stress": {"radius_to_the_nearest_nucleus_A": 2.6, "that_atom's_first_distance_from_a_boundary_A": 1}, "at_21_percent_not_fully_relaxed": {"radius_to_the_nearest_nucleus_A": 3.3, "that_atom's_first_distance_from_a_boundary_A": 2}}, "largest_sideways_slip_between_neighbours_A": {"at_the_highest_stress": 2.0, "at_21_percent_not_fully_relaxed": 4.4}}}, "result": {"strength_GPa": {"r²SCAN": 6.8, "PBEsol": 8.2, "RPBE": 4.1}, "change_from_the_clean_boundary_percent": {"r²SCAN": -33.8, "PBEsol": -36.1, "RPBE": -42.7}, "agreement": "The methods span 50% of the highest strength. In r²SCAN, PBEsol and RPBE it's weaker than the clean boundary. In r²SCAN, PBEsol and RPBE a boundary rearranged before its highest stress, so that comparison is less sure."}, "structure": {"about": "The bicrystal at its highest stress, relaxed in r²SCAN, in Cartesian Å. Its boundaries began near 0.5 and 0.0 of its height.", "cell": [[4.765, 4.458, 0.0], [-2.383, 4.458, 0.0], [0.0, 0.0, 28.208]], "atoms": ["Au 4.28 5.80 1.04", "Au 1.90 4.55 2.14", "Au -0.49 6.06 2.76", "Au -0.51 3.18 3.26", "Au 4.21 4.75 3.77", "Au 1.89 6.38 4.44", "Au 1.87 3.42 5.03", "Au -0.56 4.98 5.58", "Au -0.56 2.13 6.18", "Au 1.82 8.16 6.77", "Au 1.77 5.21 7.33", "Au 1.77 2.33 7.91", "Au -0.61 3.94 8.52", "Au 4.11 5.49 9.06", "Au 1.71 6.99 9.66", "Au 1.77 4.17 10.32", "Au -0.66 5.73 10.84", "Au -0.68 2.86 11.34", "Au 4.09 4.36 11.96", "Au 1.70 3.12 13.04", "Au -0.71 4.64 13.63", "Au 0.79 2.07 15.53", "Au 0.59 4.81 16.19", "Au 2.95 3.19 16.99", "Au 2.95 6.04 17.31", "Au -1.84 4.44 17.87", "Au 0.47 2.79 18.51", "Au 0.55 5.60 19.15", "Au 2.94 4.02 19.78", "Au 2.95 6.89 20.30", "Au 0.60 0.82 20.88", "Au 0.59 3.64 21.46", "Au 0.62 6.49 22.04", "Au 3.01 4.91 22.57", "Au -1.75 3.32 23.20", "Au 0.71 1.68 23.82", "Au 0.64 4.49 24.47", "Au 2.99 2.89 25.04", "Au 3.00 5.74 25.36", "Au -1.79 4.12 26.15", "Au 0.43 2.42 26.77", "Au -0.46 4.27 28.69", "Tl 2.65 6.10 14.08", "Tl 1.00 7.23 0.06"]}, "notes_on_the_results": {"doubts": ["At its highest point in PBEsol and RPBE the fixed cell also bears a shear stress, of up to 8% of its strength, so grains that were free to slide might give another value.", "In r²SCAN, PBEsol and RPBE, the boundary with Tl gave way in part before its highest stress, so that is a rearranged structure's, and may depend much on the steps and the shaking."]}, "run_times": ["r²SCAN stresses of the perfect crystal, for its lattice, in VASP (1 atoms): 105 s on 16 vCPUs (AMD EPYC).", "PBEsol stresses of the perfect crystal, for its lattice, in VASP (1 atoms): 40 s on 16 vCPUs (AMD EPYC).", "RPBE stresses of the perfect crystal, for its lattice, in VASP (1 atoms): 52 s on 16 vCPUs (AMD EPYC).", "r²SCAN relaxation in VASP, 19 runs (44 atoms): 1,332 to 8,315 s each on 32 vCPUs (AMD EPYC, Intel Xeon).", "PBEsol relaxation in VASP, 21 runs (44 atoms): 506 to 8,084 s each on 32 vCPUs (AMD EPYC, Intel Xeon).", "RPBE relaxation in VASP, 16 runs (44 atoms): 726 to 4,712 s each on 32 vCPUs (AMD EPYC, Intel Xeon)."]}